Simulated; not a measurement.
{"formula": "Nb5Se8", "space_group": "P6_3/mmc", "property": "magnetic ground state among collinear orders", "method": {"name": "r²SCAN", "program": "dft", "known_error": "On metals with no moment on V to Ni or in an f shell in our tests, it told rightly whether a magnet has a net moment or is an antiferromagnet in 4 of 7, gave moments to 7 of 18 that have no magnetic order, and made weak magnets' moments several times too large. Its competing phases and elements may have used any of our builds. Put on one zero, their energies agreed within 0.13 meV per atom in nine of ten, but about one magnetic run in fifty ended in another state."}, "notes": ["The moments are spins alone, and a site's is that within a sphere whose radius is about 0.4 of its atom's shortest bond.", "A label such as Nb1 counts that element's sites, in the structure's order.", "The polarisation is averaged over about 0.1 eV.", "r²SCAN can give a metal moments that are too large, or that the real one lacks, and can choose the wrong order."], "caution": "Some of these results are doubtful; see the notes after them.", "structure": {"cell": {"a": 6.977, "c": 13.227}, "sites": [["Nb", "2a", 0, 0, 0], ["Nb", "2b", 0, 0, 0.25], ["Nb", "6h", 0.4931, 0.9862, 0.25], ["Se", "4f", "1/3", "2/3", 0.121], ["Se", "12k", 0.1682, 0.3364, 0.6251]], "relaxed_in": "r²SCAN", "starting_structure": "a guess, made by putting other elements into another crystal's structure, and relaxing or resizing it with learned potentials"}, "values": {"magnetic_order": "ferromagnetic", "kind_of_order_is_decided_in_this_method": true, "net_moment_μB_per_formula_unit": 1.48, "magnetisation_T": 0.062, "site_moments_μB": {"Nb1": 1.1}, "spin_polarisation_at_fermi_level_percent": 22, "list_of_orders": [{"order": "parallel spins", "energy_meV_per_magnetic_atom": 0}, {"order": "spins opposed in none of the Nb1–Nb1 pairs at 6.61 Å and 2/3 at 6.98 Å", "energy_meV_per_magnetic_atom": 1.8}, {"order": "spins opposed in half of the Nb1–Nb1 pairs at 6.61 Å and none at 6.98 Å", "energy_meV_per_magnetic_atom": 12.4}, {"order": "spins opposed in all of the Nb1–Nb1 pairs at 6.61 Å and none at 6.98 Å", "energy_meV_per_magnetic_atom": 15.0}]}, "ground_state": {"method": "r²SCAN", "program": "dft", "energy_above_hull_meV_per_atom": 0}, "notes_on_the_results": {"notes": ["By their coarse meshes of k-points, the list's energies can be several meV off.", "This is the lowest state found from 14 collinear starts. The list's distances and energies, per magnetic atom, are from rougher runs with fewer k-points, on one structure close to the final one. With the full k-points, and relaxed only where that promised a gain, the best other state lies 4.3 meV per magnetic atom higher. The list leaves out further states, from +18.7 up. The atoms that count as magnetic here are 1/5 of the Nb."]}}